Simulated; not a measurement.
{"series": "Local modes of P_Si–v_Si in 4H-SiC, by charge", "what_changes": "the charge", "about": "These values are gathered from the members' own records, and the series may have further members that aren't given here. A pair of members is compared in the methods that have both. The methods disagree on it if two put it in opposite orders, each by more than any stated margin, and it's otherwise too close to tell if one is within that margin. Signs are counted likewise. A percentage is null where the mean size is within the margin. Agreement between methods doesn't show that they're right.", "quantities": [{"quantity": "the harmonic wavenumber of the highest local vibrational mode of the defect's light atoms and their neighbours, in cm⁻¹", "methods_and_checks": ["Plane-wave PAW DFT in VASP, by finite displacements, in cells of 64 to 224 sites. Each method relaxes the defect itself, on one fixed lattice. A mode counts as local only outside the host's phonon bands, so a defect with none may still vibrate faster than one whose mode lies in a gap between them. Another method's value is for the mode that is highest in r²SCAN, though it may not be that method's own highest. It's r²SCAN's value times their ratio, which may be from a smaller cell or fewer k-points. A small v is a vacancy. For modes of heavier atoms, r²SCAN passed a check against 45 measured lines in semiconductors, with none in an oxide. It found no mode for one. Its harmonic values of the rest were 2.0% off on average and 9% at worst, and its changes between defects in one host were 8% off, with the right sign in 269 of the 270 that were over 3%. HSE06 was about 2% off, and PBEsol and RPBE 3 to 4% too low."], "members": [{"member": "-3", "note": "In r²SCAN it lies 9% above the host's phonon bands. The light atom with the largest share is P (11%), which is nearest to C at 1.69 Å and C at 1.85 Å.", "r²SCAN": 1039.0, "HSE06": 1049.0, "PBEsol": 1021.0, "RPBE": 1018.0}, {"member": "-2", "note": "In r²SCAN it lies 8% above the host's phonon bands. The light atom with the largest share is P (12%), which is nearest to C at 1.69 Å and C at 1.84 Å.", "r²SCAN": 1033.0, "HSE06": 1043.0}, {"member": "-1", "note": "In r²SCAN it lies 7% above the host's phonon bands. The light atom with the largest share is P (13%), which is nearest to C at 1.70 Å and C at 1.84 Å.", "r²SCAN": 1026.0, "HSE06": 1038.0, "PBEsol": 1011.0, "RPBE": 1009.0}, {"member": "0", "note": "In r²SCAN no such mode was found. Its spin is undecided."}], "agreement": {"margin": 10.0, "all methods": {"on_each_member's_sign": {"agree": 3, "disagree": 0}, "on_each_pair's_order": {"agree": 0, "disagree": 0, "too_close_to_tell": 3}}, "HSE06 against r²SCAN": {"on_each_member's_sign": {"agree": 3, "disagree": 0}, "on_each_pair's_order": {"agree": 1, "disagree": 0, "too_close_to_tell": 2}, "mean_difference": 10.7, "mean_absolute_difference_as_percent_of_the_mean_size": 1.0, "mean_absolute_difference_in_changes_between_members_as_percent_of_their_mean_size": null}, "PBEsol against r²SCAN": {"on_each_member's_sign": {"agree": 2, "disagree": 0}, "on_each_pair's_order": {"agree": 0, "disagree": 0, "too_close_to_tell": 1}, "mean_difference": -16.5, "mean_absolute_difference_as_percent_of_the_mean_size": 1.6, "mean_absolute_difference_in_changes_between_members_as_percent_of_their_mean_size": 23.1}, "RPBE against r²SCAN": {"on_each_member's_sign": {"agree": 2, "disagree": 0}, "on_each_pair's_order": {"agree": 0, "disagree": 0, "too_close_to_tell": 1}, "mean_difference": -19.0, "mean_absolute_difference_as_percent_of_the_mean_size": 1.8, "mean_absolute_difference_in_changes_between_members_as_percent_of_their_mean_size": 30.8}}}]}